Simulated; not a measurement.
{"formula": "Y5Ga2B8", "space_group": "P4/mbm", "property": "Bader charges", "method": {"name": "r²SCAN, with Bader's analysis of the density", "program": "our DFT code", "known_error": "In our tests on over 100 crystals, our DFT code's and VASP's mean charges of an element differed by 0.01 e in the median, and by about 0.3 e at most, in perchlorates, where our DFT code's match a calculation with all the electrons."}, "notes": ["Sites are numbered by element in the order of the structure's list, and are given only where an element's atoms differ by 0.05 e or more.", "A Bader charge is not an oxidation state: in a salt it's usually smaller, and in an alloy it also counts how the atoms share the space.", "Our own script averages the atoms' charges, and gives any maximum of the density on a bond between two like atoms of a non-metal or metalloid to those atoms.", "Electrons between the atoms, as in an electride, count as an atom's unless the density has a maximum there."], "values": {"mean_charges_e": {"Y": 1.63, "Ga": -1.53, "B": -0.63}, "charges_of_unlike_sites_e": {"Y1": 1.48, "Y2": 1.67, "B1": -0.9, "B2": -0.53, "B3": -0.55}, "mean_basin_volumes_Å3": {"Y": 15.2, "Ga": 28.3, "B": 10.5}}, "structure": {"cell": {"a": 7.255, "c": 8.242}, "sites": [["Y", "2a", 0, 0, 0], ["Y", "8k", 0.182, 0.682, 0.281], ["Ga", "4g", 0.3836, 0.8836, 0], ["B", "4e", 0, 0, 0.3404], ["B", "4h", 0.4086, 0.9086, 0.5], ["B", "8j", 0.0401, 0.1713, 0.5]], "relaxed_in": "r²SCAN", "starting_structure": "a guess, made by putting other elements into another crystal's structure, and relaxing or resizing it with learned potentials"}, "ground_state": {"method": "r²SCAN", "program": "our DFT code", "energy_above_hull_meV_per_atom": 8, "magnetic_order": "none"}, "run_times": {"this_property": ["Our DFT code, r²SCAN single point with Bader charges (30 atoms, 200 k-points): 21 s on 16 vCPUs (AMD EPYC)."]}}